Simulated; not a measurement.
{"formula": "GdAu2(SO4)4", "space_group": "C2/m", "property": "orbital make-up of the electronic states", "method": {"name": "r²SCAN, with Löwdin's projections of the states", "program": "our DFT code", "known_error": "In our tests on 61 crystals, our DFT code and VASP agreed within 0.05 eV on a centre and 1 point on a share nine times in ten, but another choice of orbitals often changes a share by 10 to 60% of itself, and typically moves a centre by 0.1 eV, or by 0.3 for an early metal's d and 0.7 for a metal's p."}, "notes": ["Our DFT code projects the states on free atoms' orbitals, made orthogonal by Löwdin's method, and our own script averages over energy, so counts and shares are approximate.", "A shell's centre is the mean energy of the middle 80% of its filled states, over all its element's atoms, and its marks are the means around their 10% and 90% points. Its count includes its share of the bonds, so a formally empty shell has one too.", "What a shell has below the lowest energy that is counted, as in the 2s bands of N, O and F, is left out, so its count can be short.", "r²SCAN puts Gd's filled 4f states about 3 eV too high, and its empty ones too low.", "Energies are from the valence-band top, and states are counted down to −12 eV. A shell may have gaps between its marks, so its centre is a mean and needn't be a level. Weight in a distant band can pull a mark far out, and the centre too.", "The shares of the highest filled and the lowest empty state are means over any states that are degenerate with them. Those within 0.3 eV can differ, since a flatter band nearby can outweigh that state.", "The rest of the states lies in shells that aren't named, such as most elements' outer s, or in no orbital, as between the atoms. Most metals' empty p shells aren't projected on, so their neighbours' counts and shares take in part of that weight.", "The d shell of Gd is wide enough to take in part of the neighbours' states, so its weight in the filled states can be too high.", "These states are calculated without spin–orbit coupling, which would split Au 5d and Gd 4f.", "The remaining notes are on the crystal's structure and ground state.", "r²SCAN can choose the wrong magnetic order, or give one to a crystal that really has none."], "caution": "The crystal's structure or ground state is in some doubt; see the notes after the results.", "values": {"filled_shells": {"Gd 5d": {"electrons_per_atom": 1.1, "centre_eV": -6.47, "lower_mark_eV": -10.3, "upper_mark_eV": -2.9}, "Gd 4f": {"electrons_per_atom": 7.0, "centre_eV": -4.77, "lower_mark_eV": -5.0, "upper_mark_eV": -4.4}, "Au 5d": {"electrons_per_atom": 9.1, "centre_eV": -4.11, "lower_mark_eV": -7.5, "upper_mark_eV": -2.2}, "S 3p": {"electrons_per_atom": 1.2, "centre_eV": -7.83, "lower_mark_eV": -9.1, "upper_mark_eV": -4.6}, "O 2p": {"electrons_per_atom": 4.8, "centre_eV": -4.66, "lower_mark_eV": -8.8, "upper_mark_eV": -2.0}}, "shares_within_0.3_eV_of_the_valence_band_top_percent": {"O 2p": 52, "Au 5d": 41, "S 3p": 1, "Gd 5d": 1, "the rest": 5}, "shares_within_0.3_eV_of_the_conduction_band_bottom_percent": {"O 2p": 48, "Au 5d": 42, "S 3p": 2, "the rest": 7}, "shares_of_the_highest_filled_state_percent": {"O 2p": 56, "Au 5d": 39, "S 3p": 1, "the rest": 4}, "shares_of_the_lowest_empty_state_percent": {"O 2p": 47, "Au 5d": 41, "Gd 5d": 2, "S 3p": 2, "the rest": 8}, "other_spins_edge_below_the_valence_band_top_eV": 1.51, "other_spins_edge_above_the_conduction_band_bottom_eV": 0.01, "top_and_bottom_have_opposite_spins": false}, "structure": {"cell": {"a": 8.914, "b": 8.913, "c": 8.607, "beta": 108.51}, "sites": [["Gd", "2a", 0, 0, 0], ["Au", "2c", 0, 0, 0.5], ["Au", "2d", 0, 0.5, 0.5], ["S", "8j", 0.1715, 0.2512, 0.7415], ["O", "8j", 0.0241, 0.3497, 0.6789], ["O", "8j", 0.1409, 0.1594, 0.8682], ["O", "8j", 0.1854, 0.1584, 0.6035], ["O", "8j", 0.1879, 0.1555, 0.1996]], "relaxed_in": "r²SCAN", "starting_structure": "a guess, made by putting other elements into another crystal's structure, and relaxing or resizing it with learned potentials"}, "ground_state": {"method": "r²SCAN", "program": "our DFT code", "energy_above_hull_meV_per_atom": 0, "magnetic_order": "ferromagnetic", "kind_of_order_is_decided_in_this_method": false}, "notes_on_the_results": {"notes": ["The remaining notes are on the crystal's structure and ground state.", "The magnetic order is undecided, since the lowest states are too close to rank with confidence.", "Without a U, the gap in r²SCAN of a compound with moments on an open d shell can be several times too narrow."]}, "run_times": {"this_property": ["Our DFT code, r²SCAN single point with density of states (23 atoms, 100 k-points, 567-point k-mesh for the density of states, spin-polarised): 49 s on 16 vCPUs (AMD EPYC)."]}}